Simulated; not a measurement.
{"property": "nucleation of a metal on a surface: a small cluster", "metal": "Mn", "atoms": 2, "substrate": "W(110), with half a layer of O in threefold hollows (2×1)", "series": ["Mn clusters on W(110), with half a layer of O in threefold hollows (2×1), by the number of atoms", "Clusters of 2 atoms on W(110), with half a layer of O in threefold hollows (2×1), by the metal", "Clusters of 2 Mn atoms, by the substrate"], "slab": "The slab was cut from the bulk crystal, with 4 atomic layers. The lowest 2 are held at the bulk's places. Its cell has 72 atoms.", "method": "Plane-wave PAW DFT, with a dipole correction, a 3×3 k-mesh and 0.15 eV of Gaussian smearing, from which the energies are extrapolated to none. r²SCAN+rVV10 (cutoff 570 eV) chose the structures. RPBE (510 eV) and PBEsol (510 eV) relaxed those again wherever they give a value, with no wider search. All are on r²SCAN+rVV10's lattice. In the DFT code each final energy had a search for lower electronic states with collinear spins, which doesn't try every magnetic order. There is no spin–orbit, zero-point or thermal term, and no vibrations were calculated. The free atom is in each method's lowest state, which needn't be the real atom's.", "search": "The learned potentials PET-MAD-S v1.6.0 and PET-OMat-S v1.0.0 (with D3) and a third one relaxed 430 random, grown and altered starts, and any that split or came within 4.3 Å of its periodic image was dropped. r²SCAN+rVV10 at 450 eV on a 2×2 k-mesh shifted off Γ began to relax 8 of their low structures, and went on with 4, of which 2 had the full settings. A potential also chose some of the relaxations' steps, but every structure here ends on DFT's own forces (at most 0.06 eV/Å, or 0.08 in the other relaxed methods).", "definitions": "On the learned potentials most of this metal's clusters break bonds of this surface, so flat and heaped ones aren't compared. The energies are of the lowest structure that was met by relaxing clusters onto the surface, and include any reaction, so the binding against free atoms is only a lower bound. A positive binding is a gain.", "known_errors": "This method missed our own marks against measurements. In r²SCAN+rVV10, dimers' binding on metals had a median error of 47% (0.09 eV; always guessing the measured median gives 34%), too strong in 6 of 14, with the right sign in 10 of 11 changes over 0.1 eV. Lone atoms' binding, nearly all on metals, had a median error of 26% (0.53 eV; always guessing the measured median gives 15%), too strong in 21 of 26, with the right sign in 48 of 62 changes over 0.1 eV. Whether the flat cluster of six is the lower gave the observed wetting in 50 of 59 pairs, and wrongly said 'wets' in 9 and 'does not wet' in 0, while guessing that metals alone are wetted gets 50. No nitride, silica or passivated face was among these. A search of twice the effort from another seed, on 5 random pairs of this sort, ended over 0.1 eV lower for 3 of 10 structures and as much higher for 1 (by at most 0.6 eV, or 4% of that one's binding against free atoms).", "doubts": ["Some of these results are doubtful; see the notes after them."], "energies_eV": {"binding per atom, against lone adatoms": {"r²SCAN+rVV10": 0.18, "RPBE": 0.09, "PBEsol": 0.12}, "binding per atom, against free atoms": {"r²SCAN+rVV10": 2.9, "RPBE": 2.26, "PBEsol": 3.24}}, "agreement_on_the_sign": {"binding per atom, against lone adatoms": "all 3 methods agree"}, "structures_in_r²SCAN+rVV10": {"surface_cell_ang": [[10.95, 0.0], [-3.65, 10.32]], "lowest": {"shape": "a line", "raised_atoms": 0, "distances_between_neighbours_ang": [2.57], "each_atom's_nearest_in_the_slab_ang": ["O 2.04, O 2.05", "O 2.04"], "heights_over_the_clean_slab's_highest_atom_but_H_ang": [1.38, 1.03], "largest_move_of_a_slab_atom_but_H_ang": 0.2, "bader_charge_e": 1.28, "atoms'_Hirshfeld_moments_muB": [4.7, -4.2], "moment_of_the_cell_muB": 0.9, "work_function_eV": 4.32, "binding_within_the_cluster_lifted_off_and_frozen_eV": 0.61, "binding_of_that_frozen_cluster_to_the_slab_eV": 5.19, "distance_to_its_periodic_image_ang": 8.5, "atoms_from_its_middle_ang": ["Mn 1.25 0.26 0.17", "Mn -1.25 -0.26 -0.17"], "nearest_slab_atoms_ang": ["O -2.99 -0.78 -1.08", "O 2.51 -0.75 -1.07", "O 1.63 1.84 -1.07", "W -1.69 -1.73 -2.39", "W -2.59 0.91 -2.36", "W 0.02 1.00 -2.36", "W 0.93 -1.55 -2.32", "W 2.92 0.92 -2.37"]}}, "lone_adatom": {"binding_against_the_free_atom_eV": {"r²SCAN+rVV10": 2.72, "RPBE": 2.17, "PBEsol": 3.12}, "in_r²SCAN+rVV10": {"each_atom's_nearest_in_the_slab_ang": ["O 2.14"], "heights_over_the_clean_slab's_highest_atom_but_H_ang": [0.93], "largest_move_of_a_slab_atom_but_H_ang": 0.15, "bader_charge_e": 0.64, "atoms'_Hirshfeld_moments_muB": [4.5], "moment_of_the_cell_muB": 4.1, "work_function_eV": 4.49}}, "free_atom's_unpaired_electrons": {"r²SCAN+rVV10": 5.0, "RPBE": 5.0, "PBEsol": 5.0}, "clean_slab_in_r²SCAN+rVV10": {"work_function_eV": 5.13}, "notes_on_the_results": {"doubts": ["On the learned potentials, bonds of the slab parted under 53% of the clusters of four that were let down on it. Such structures are many, so a lower one may well have been missed, for the lone adatom too."]}, "run_times": ["relaxations with a learned potential, and not DFT, 3 runs (73 to 74 atoms): 2 to 4 s each on one shared H100.", "search for a cluster's structures on the learned potential PET-MAD-S v1.6.0, 2 runs (73 to 74 atoms): 180 to 384 s each on 8 vCPUs (Intel Xeon).", "search for a cluster's structures on the learned potential PET-OMat-S v1.0.0, 2 runs (73 to 74 atoms): 125 to 533 s each on 8 vCPUs (AMD EPYC).", "r²SCAN+rVV10 points of a first look at a cluster, in the DFT code, 8 runs (73 to 74 atoms): 13 to 23 s each on one H100.", "r²SCAN+rVV10 points of a first look at a cluster (first steps chosen on PET-MAD-S v1.6.0, corrected to them), in the DFT code, 5 runs (73 to 74 atoms): 21 to 35 s each on one H100.", "r²SCAN+rVV10 points of a first look at a cluster (first steps chosen on PET-OMat-S v1.0.0, corrected to them), in the DFT code, 3 runs (73 to 74 atoms): 19 to 24 s each on one H100.", "r²SCAN+rVV10 points that relax a cluster (first steps chosen on PET-MAD-S v1.6.0, corrected to them), in the DFT code, 2 runs (73 to 74 atoms): 26 to 28 s each on one H100.", "r²SCAN+rVV10 points that relax a cluster, with the search for lower states, in the DFT code, 3 runs (73 to 74 atoms): 42 to 63 s each on one H100.", "RPBE points that relax a cluster, with the search for lower states, in the DFT code, 2 runs (73 to 74 atoms): 36 to 48 s each on one H100.", "PBEsol points that relax a cluster, with the search for lower states, in the DFT code, 2 runs (73 to 74 atoms): 33 to 48 s each on one H100.", "r²SCAN+rVV10 single points of a cluster lifted off its slab, with the search for lower states, in the DFT code (2 atoms): 13 s on one H100.", "r²SCAN+rVV10 relaxation of a clean slab (72 atoms): 1,632 s on 16 vCPUs (Intel Xeon).", "test of whether clusters break a slab's bonds, on the learned potential PET-MAD-S v1.6.0 (76 atoms): 211 s on 4 vCPUs (AMD EPYC).", "test of whether clusters break a slab's bonds, on the learned potential PET-OMat-S v1.0.0 (76 atoms): 76 s on 4 vCPUs (AMD EPYC).", "drawing of a cluster's random starts, 5 runs (73 to 75 atoms): 2 to 3 s each on 4 vCPUs (AMD EPYC, Intel Xeon).", "r²SCAN+rVV10 points that relax a cluster (first steps chosen on PET-OMat-S v1.0.0, corrected to them), in the DFT code (73 atoms): 26 s on one H100.", "RPBE relaxation of a clean slab, 2 runs (72 atoms): 111 to 597 s each on 16 vCPUs (Intel Xeon).", "PBEsol relaxation of a clean slab, 2 runs (72 atoms): 80 to 734 s each on 16 vCPUs (AMD EPYC, Intel Xeon).", "r²SCAN+rVV10 single point of a clean slab, with the search for lower states, in the DFT code (72 atoms): 975 s on 16 vCPUs (AMD EPYC).", "r²SCAN+rVV10 states of a free atom in the DFT code (1 atoms): 38 s on 8 vCPUs (AMD EPYC).", "RPBE single point of a clean slab, with the search for lower states, in the DFT code (72 atoms): 310 s on 16 vCPUs (AMD EPYC).", "RPBE states of a free atom in the DFT code (1 atoms): 37 s on 8 vCPUs (Intel Xeon).", "PBEsol single point of a clean slab, with the search for lower states, in the DFT code (72 atoms): 642 s on 16 vCPUs (AMD EPYC).", "PBEsol states of a free atom in the DFT code (1 atoms): 24 s on 8 vCPUs (Intel Xeon)."]}